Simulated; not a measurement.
{"series": "Adsorption of the compounds MMe3 on bare tetragonal SrTiO₃(001), TiO₂-ended", "what_changes": "the central atom M", "about": "These values are gathered from the members' own records, and the series may have further members that aren't given here. A pair of members is compared in the methods that have both. The methods disagree on it if two put it in opposite orders, each by more than any stated margin, and it's otherwise too close to tell if one is within that margin. Signs are counted likewise. A percentage is null where the mean size is within the margin. Agreement between methods doesn't show that they're right.", "quantities": [{"quantity": "adsorption energy, in eV", "methods_and_checks": ["Plane-wave PAW DFT, with one adsorbate in a periodic slab's cell. A learned potential proposed the poses, r²SCAN+rVV10 relaxed the best, and the other functionals took its lowest structure, which they relaxed again on metals and left as it was elsewhere, so another form may be lower in them. Each value is for the lowest structure found in which the adsorbate stays whole, counted from the clean slab and the free adsorbate, and is negative for binding. A member that reacted in every start, or in effect in its lowest structure, is missing. Reactions weren't searched for and no barrier was calculated, so a member with no remark on a lower product may be only metastable too. Members can also differ in their cell, as each one's coverage shows, and unlike surfaces in their slab's thickness and in how fully they're ended."], "members": [{"member": "AlMe3", "note": "0.8 per nm²; Al bonded to the surface's O at 1.80 Å; counted from the monomer, though its vapour can be largely dimers; the search also met a lower product of a reaction, at -3.32 eV in r²SCAN+rVV10; its class is unchecked against measurements", "r²SCAN+rVV10": -2.46, "rev-vdW-DF2": -2.03, "RPBE-D3": -2.05, "HSE06-D3": -2.68, "ωB97M-V": -2.53}, {"member": "GaMe3", "note": "0.8 per nm²; Ga bonded to the surface's O at 1.98 Å; its class is unchecked against measurements", "r²SCAN+rVV10": -1.56, "rev-vdW-DF2": -1.17, "RPBE-D3": -1.2, "HSE06-D3": -1.71, "ωB97M-V": -1.55}], "agreement": {"margin": 0.05, "all methods": {"on_each_member's_sign": {"agree": 2, "disagree": 0}, "on_each_pair's_order": {"agree": 1, "disagree": 0}}, "rev-vdW-DF2 against r²SCAN+rVV10": {"on_each_member's_sign": {"agree": 2, "disagree": 0}, "on_each_pair's_order": {"agree": 1, "disagree": 0}, "mean_difference": 0.41, "mean_absolute_difference_as_percent_of_the_mean_size": 20.4, "mean_absolute_difference_in_changes_between_members_as_percent_of_their_mean_size": 4.4}, "RPBE-D3 against r²SCAN+rVV10": {"on_each_member's_sign": {"agree": 2, "disagree": 0}, "on_each_pair's_order": {"agree": 1, "disagree": 0}, "mean_difference": 0.385, "mean_absolute_difference_as_percent_of_the_mean_size": 19.2, "mean_absolute_difference_in_changes_between_members_as_percent_of_their_mean_size": 5.6}, "HSE06-D3 against r²SCAN+rVV10": {"on_each_member's_sign": {"agree": 2, "disagree": 0}, "on_each_pair's_order": {"agree": 1, "disagree": 0}, "mean_difference": -0.185, "mean_absolute_difference_as_percent_of_the_mean_size": 9.2, "mean_absolute_difference_in_changes_between_members_as_percent_of_their_mean_size": 7.8}, "ωB97M-V against r²SCAN+rVV10": {"on_each_member's_sign": {"agree": 2, "disagree": 0}, "on_each_pair's_order": {"agree": 1, "disagree": 0}, "mean_difference": -0.03, "mean_absolute_difference_as_percent_of_the_mean_size": 2.0, "mean_absolute_difference_in_changes_between_members_as_percent_of_their_mean_size": 8.9}}}]}